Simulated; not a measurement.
{"property": "how strain changes a point defect's energies", "host": "monoclinic ZrO2", "formula": "ZrO2", "defect": "La on a site of Zr paired with Nb on a site of Zr", "symbol": "La_Zr–Nb_Zr", "method": "Plane-wave PAW DFT, in a supercell of 144 sites with one k-point away from Γ, Gaussian smearing of 0.01 eV and no symmetry, at 0 K and without vibrations, dispersion or spin–orbit coupling. Each charge starts from its own lowest site, structure and spin, which a search of many sites, rebonded shapes and random moves had found in r²SCAN and HSE06, without strain and with an older build. HSE06 relaxed the atoms to 0.005 eV/Å without strain, and to 0.01 at each strain of the series. DD-r²SCAN and r²SCAN each moved the atoms again, without strain. Each method has its own lattice and elastic constants, and its cutoff's middle is 510 eV in HSE06, 570 eV in DD-r²SCAN and 570 eV in r²SCAN. DD-r²SCAN is a dielectric-dependent global hybrid on r²SCAN, whose 20.6% of exact exchange is the inverse of r²SCAN's optical permittivity. Each relaxed cell was searched for lower electronic states, with an open shell's net spin held. A strained one starts from the unstrained structure and magnetic order, so another form may come lower under strain. Dipoles come from the stress less the perfect supercell's, averaged over the defect's own symmetry. Charged formation energies have Kumagai and Oba's correction, with r²SCAN's static permittivity and its slope in the strain. Their dipoles take the band edge's own slope, in place of the program's estimated offset.", "known_error": "Against measurements, and as a share of their mean size, HSE06 missed the volumes of 12 dopants in Si, Ge, GaAs and diamond by 20% on average, the pressure shifts of 16 levels in Si, Ge, GaAs and InP by 19%, and the traceless dipoles of 6 defects in Si and diamond by 26%, with every clear sign right. Most of those levels' shifts are largely the band's own. No other host was checked, and so no oxide or nitride.", "definitions": "Strain and stress are positive in tension. The conventional cell's a lies along x and its b in the plane of x and y, and tensors are listed as xx, yy, zz, yz, xz and xy. The elastic dipole is minus the formation energy's slope in the strain, with the atoms' chemical potentials fixed. The relaxation volume is that energy's slope in the pressure, where 1 Å³ is 6.24 meV/GPa. It's the crystal's change of volume at a fixed number of sites. An atom's listed neighbours are only its nearest, and may leave out bonds that are over about a tenth longer. A charged defect's values depend on where its electrons go, and have the Fermi level tied to the valence band's top unless they name the conduction band. Where a strain splits either edge, dipoles and slopes take its mean, while the series takes the highest valence state and the lowest conduction one. Under biaxial strain the crystal is a film on the named plane with a free face, and under uniaxial stress a bar along the named direction with free sides, both by linear elasticity. The values hold only for the printed form and its copies under the host's symmetry. Any form on an unlike site or along an unlike bond wasn't strained, though it can lie close in energy and have slopes of the other sign.", "notes": ["At the charge -2: In the search this pair lay above its separated parts at every Fermi level, so it isn't bound, and would last only while they can't move.", "By the search it can also take the charge +1 and +2, at which it wasn't strained.", "All the methods share a supercell and k-point that needn't have the host's symmetry. Where an unpaired electron has nearly equal orbitals to choose from, that can pick one or turn the dipole.", "At a biaxial strain of -2% in HSE06, the charge 0 may have changed its form, as an atom moved 0.34 Å.", "At a biaxial strain of -2% in HSE06, the charge -1 may have changed its form, as an atom moved 0.46 Å.", "At a biaxial strain of -2% in HSE06, the charge -2 may have changed its form, as an atom moved 0.43 Å."], "host_crystal": {"space_group": "P2_1/c", "a_b_c_Å": {"HSE06": [5.15, 5.197, 5.323], "DD-r²SCAN": [5.135, 5.199, 5.305], "r²SCAN": [5.153, 5.225, 5.33]}, "β_in_HSE06_degrees": 99.6, "volume_per_atom_Å3": {"HSE06": 11.71, "DD-r²SCAN": 11.65, "r²SCAN": 11.8}, "bulk_modulus_GPa": {"HSE06": 203, "DD-r²SCAN": 185, "r²SCAN": 176}, "elastic_constants_in_HSE06_GPa": {"C11": 344, "C12": 177, "C13": 107, "C15": 45, "C22": 393, "C23": 170, "C25": -6, "C33": 293, "C35": 1, "C44": 87, "C46": -10, "C55": 92, "C66": 130}, "band_gap_eV": {"HSE06": 5.3, "DD-r²SCAN": 6.02, "r²SCAN": 4.15}, "gap_under_pressure_meV_per_GPa": {"HSE06": -3.6, "DD-r²SCAN": 1.9, "r²SCAN": 0.8}, "dipole_to_add_per_unit_charge_for_the_conduction_band_in_HSE06_eV": [0.1, 3.7, -3.5, 0.0, -2.1, 0.0]}, "states": [{"charge": 0, "net_spin_μB": 0, "structure_in_HSE06": {"point_group_within_0.1_Å": "1", "in_words": "One La has 7 O at 2.24 to 2.42 Å, and lies on a site of Zr, which in the perfect crystal has 7 neighbours at a mean 2.15 Å. One Nb has 7 O at 1.86 to 2.26 Å, and lies on a site of Zr, which in the perfect crystal has 7 neighbours at a mean 2.15 Å.", "nearest_atoms_Å": ["La 1.45 1.37 -0.20", "Nb -1.44 -1.37 0.20", "O 0.12 -0.39 0.52", "O -0.31 -2.78 -0.47", "O -2.96 -2.40 1.12", "O -2.08 0.07 -1.15", "O -0.74 -1.99 2.08", "O -2.54 -2.36 -1.44", "O -0.46 2.46 -0.64", "O -2.51 0.21 1.41", "O 2.29 2.92 1.32", "O 0.66 0.58 -2.29", "O 2.63 0.16 1.53", "O 2.72 2.96 -1.51", "O 3.16 0.10 -1.31"]}, "Bader_charges_and_volumes_in_HSE06": "La +2.19 e and 16.3 Å³; Nb +2.93 e and 8.9 Å³; the perfect host's O -1.36 e and 12.7 Å³; the perfect host's Zr +2.73 e and 9.8 Å³", "elastic_dipole_eV": {"HSE06": [13.8, 13.8, 12.5, -0.3, 2.7, 3.6], "DD-r²SCAN": [13.2, 14.4, 10.5, -0.4, 3.3, 3.8], "r²SCAN": [12.8, 13.8, 10.0, -0.3, 3.2, 3.5]}, "relaxation_volume_Å3": {"HSE06": 10.0, "DD-r²SCAN": 9.3, "r²SCAN": 9.5}, "slopes_of_the_formation_energy": {"meV_per_%_of_biaxial_strain": {"(0 0 1)": {"HSE06": -146, "DD-r²SCAN": -158, "r²SCAN": -153}}, "meV_per_%_of_strain_under_uniaxial_stress": {"[1 0 0]": {"HSE06": -52, "DD-r²SCAN": -47, "r²SCAN": -46}}}}, {"charge": -1, "net_spin_μB": 1, "structure_in_HSE06": {"point_group_within_0.04_Å": "1", "in_words": "One La has 7 O at 2.26 to 2.45 Å, and lies on a site of Zr, which in the perfect crystal has 7 neighbours at a mean 2.15 Å. One Nb has 7 O at 1.98 to 2.27 Å, and lies on a site of Zr, which in the perfect crystal has 7 neighbours at a mean 2.15 Å. The host's other largest moves are O by 0.35 Å. The largest moments, in μB, are 0.74 on Nb.", "nearest_atoms_Å": ["La 1.24 -0.18 1.13", "Nb -1.23 0.19 -1.13", "O -0.76 0.79 0.69", "O 0.43 -0.97 -0.99", "O 0.01 1.65 -1.82", "O -1.84 -1.32 -2.53", "O -2.29 1.19 -2.73", "O -2.92 1.29 -0.15", "O -2.30 -1.40 0.10", "O 0.06 -1.97 1.88", "O 2.10 1.35 2.65", "O 2.53 1.40 -0.17", "O 2.95 -1.46 0.02", "O 2.49 -1.39 2.86"]}, "Bader_charges_and_volumes_in_HSE06": "La +2.18 e and 16.4 Å³; Nb +2.55 e and 10.3 Å³", "elastic_dipole_eV": {"HSE06": [18.4, 15.6, 9.7, -0.9, 1.9, 1.9], "DD-r²SCAN": [18.9, 16.0, 9.6, -1.0, 2.4, 2.1], "r²SCAN": [17.8, 14.8, 9.0, -1.0, 2.2, 1.8]}, "relaxation_volume_Å3": {"HSE06": 10.7, "DD-r²SCAN": 11.2, "r²SCAN": 11.2}, "relaxation_volume_with_the_Fermi_level_at_the_conduction_band_Å3": {"HSE06": 11.3, "DD-r²SCAN": 10.9, "r²SCAN": 11.1}, "slopes_of_the_formation_energy": {"meV_per_%_of_biaxial_strain": {"(0 0 1)": {"HSE06": -240, "DD-r²SCAN": -243, "r²SCAN": -227}}, "meV_per_%_of_strain_under_uniaxial_stress": {"[1 0 0]": {"HSE06": -99, "DD-r²SCAN": -103, "r²SCAN": -98}}}}, {"charge": -2, "net_spin_μB": 2, "structure_in_HSE06": {"point_group_within_0.04_Å": "1", "in_words": "One La has 7 O at 2.24 to 2.46 Å, and lies on a site of Zr, which in the perfect crystal has 7 neighbours at a mean 2.15 Å. One Nb has 7 O at 2.05 to 2.28 Å, and lies on a site of Zr, which in the perfect crystal has 7 neighbours at a mean 2.15 Å. The largest moments, in μB, are 1.42 on Nb.", "nearest_atoms_Å": ["La -1.26 0.17 -1.12", "Nb 1.26 -0.18 1.11", "O 0.66 -0.90 -0.71", "O -0.49 0.99 0.98", "O -0.07 -1.71 1.83", "O 1.83 1.36 2.58", "O 2.32 -1.23 2.75", "O 2.28 1.42 -0.12", "O -0.09 1.95 -1.89", "O 2.94 -1.32 0.09", "O -2.13 -1.36 -2.65", "O -3.01 1.45 -0.03", "O -2.57 -1.42 0.17", "O -2.52 1.38 -2.86"]}, "Bader_charges_and_volumes_in_HSE06": "La +2.17 e and 16.4 Å³; Nb +2.15 e and 11.9 Å³", "elastic_dipole_eV": {"HSE06": [25.2, 19.9, 12.2, 0.2, 0.6, 2.8], "DD-r²SCAN": [26.7, 20.9, 13.8, 0.1, 0.9, 3.0], "r²SCAN": [24.6, 18.6, 12.5, 0.1, 0.7, 2.7]}, "relaxation_volume_Å3": {"HSE06": 14.5, "DD-r²SCAN": 16.6, "r²SCAN": 16.0}, "relaxation_volume_with_the_Fermi_level_at_the_conduction_band_Å3": {"HSE06": 15.6, "DD-r²SCAN": 16.0, "r²SCAN": 15.8}, "slopes_of_the_formation_energy": {"meV_per_%_of_biaxial_strain": {"(0 0 1)": {"HSE06": -332, "DD-r²SCAN": -333, "r²SCAN": -303}}, "meV_per_%_of_strain_under_uniaxial_stress": {"[1 0 0]": {"HSE06": -153, "DD-r²SCAN": -166, "r²SCAN": -156}}}}], "levels": [{"transition": "(0/-1)", "notes": ["These charges' lowest forms are different centres, on unlike sites, along unlike axes or with their parts exchanged. So this level and its shifts hold only if the defect can move from one to the other."], "above_the_valence_band_eV": {"HSE06": 4.03, "DD-r²SCAN": 4.35, "r²SCAN": 3.38}, "growth_of_its_distance_from_the_valence_band_meV_per_GPa": {"HSE06": 4, "DD-r²SCAN": 12, "r²SCAN": 11}, "growth_of_its_distance_from_the_conduction_band_meV_per_GPa": {"HSE06": -8, "DD-r²SCAN": -10, "r²SCAN": -10}}, {"transition": "(-1/-2)", "above_the_valence_band_eV": {"HSE06": 4.67, "DD-r²SCAN": 5.03, "r²SCAN": 3.89}, "growth_of_its_distance_from_the_valence_band_meV_per_GPa": {"HSE06": 23, "DD-r²SCAN": 33, "r²SCAN": 30}, "growth_of_its_distance_from_the_conduction_band_meV_per_GPa": {"HSE06": -27, "DD-r²SCAN": -32, "r²SCAN": -29}}], "agreement_of_the_methods": "Each of the defect's volumes and slopes has 3 methods. Of the 15 that aren't close to zero, they agree on every sign, and their range is a median 8% of the largest size. They agree on the order of the charges' volumes.", "series_in_HSE06": {"hydrostatic_pressure": {"volume_change_%": [-1.5, 0.0, 1.5], "pressure_GPa": [2.91, 0.0, -3.05], "band_gap_eV": [5.294, 5.296, 5.311], "charge_0": {"change_in_formation_energy_meV": [173, 0, -199], "mean_distance_from_La_to_its_7_nearest_O_Å": [2.349, 2.358, 2.37], "mean_distance_from_Nb_to_its_4_nearest_O_Å": [1.981, 1.981, 1.98]}, "charge_-1": {"change_in_formation_energy_meV": [202, 0, -206], "mean_distance_from_La_to_its_7_nearest_O_Å": [2.353, 2.361, 2.372], "mean_distance_from_Nb_to_its_5_nearest_O_Å": [2.063, 2.071, 2.079]}, "charge_-2": {"change_in_formation_energy_meV": [284, 0, -270], "mean_distance_from_La_to_its_7_nearest_O_Å": [2.353, 2.362, 2.373], "mean_distance_from_Nb_to_its_7_nearest_O_Å": [2.172, 2.182, 2.193]}, "(0/-1)_between_different_centres_above_the_valence_band_eV": [4.06, 4.032, 4.025], "(-1/-2)_above_the_valence_band_eV": [4.751, 4.669, 4.605]}, "biaxial_strain_on_(0 0 1)": {"strain_%": [-2.0, -1.0, 0.0, 1.0, 2.0], "stress_GPa": [-8.19, -4.09, 0.0, 3.97, 7.74], "volume_change_per_unit_strain": 1.05, "band_gap_eV": [5.553, 5.396, 5.296, 5.226, 5.17], "rise_of_the_valence_top_beyond_its_mean_slope_meV": [-42, -12, 0, -10, -36], "charge_0": {"change_in_formation_energy_meV": [198, 132, 0, -150, -303], "mean_distance_from_La_to_its_7_nearest_O_Å": [2.349, 2.351, 2.358, 2.367, 2.378], "mean_distance_from_Nb_to_its_4_nearest_O_Å": [1.953, 1.968, 1.981, 1.992, 2.002]}, "charge_-1": {"change_in_formation_energy_meV": [431, 246, 0, -233, -451], "mean_distance_from_La_to_its_7_nearest_O_Å": [2.353, 2.353, 2.361, 2.37, 2.379], "mean_distance_from_Nb_to_its_5_nearest_O_Å": [2.07, 2.066, 2.071, 2.075, 2.08]}, "charge_-2": {"change_in_formation_energy_meV": [613, 336, 0, -320, -613], "mean_distance_from_La_to_its_7_nearest_O_Å": [2.357, 2.355, 2.362, 2.371, 2.381], "mean_distance_from_Nb_to_its_7_nearest_O_Å": [2.164, 2.17, 2.182, 2.193, 2.204]}, "(0/-1)_between_different_centres_above_the_valence_band_eV": [4.265, 4.147, 4.032, 3.949, 3.884], "(-1/-2)_above_the_valence_band_eV": [4.851, 4.758, 4.669, 4.582, 4.506]}, "uniaxial_stress_along_[1 0 0]": {"strain_%": [-1.0, 0.0, 1.0], "stress_GPa": [-2.3, 0.0, 2.43], "volume_change_per_unit_strain": 0.47, "band_gap_eV": [5.296, 5.296, 5.285], "charge_0": {"change_in_formation_energy_meV": [48, 0, -57], "mean_distance_from_La_to_its_7_nearest_O_Å": [2.356, 2.358, 2.361], "mean_distance_from_Nb_to_its_4_nearest_O_Å": [1.979, 1.981, 1.984]}, "charge_-1": {"change_in_formation_energy_meV": [96, 0, -103], "mean_distance_from_La_to_its_7_nearest_O_Å": [2.36, 2.361, 2.364], "mean_distance_from_Nb_to_its_5_nearest_O_Å": [2.07, 2.071, 2.072]}, "charge_-2": {"change_in_formation_energy_meV": [151, 0, -157], "mean_distance_from_La_to_its_7_nearest_O_Å": [2.36, 2.362, 2.365], "mean_distance_from_Nb_to_its_7_nearest_O_Å": [2.18, 2.182, 2.184]}, "(0/-1)_between_different_centres_above_the_valence_band_eV": [4.08, 4.032, 3.985], "(-1/-2)_above_the_valence_band_eV": [4.724, 4.669, 4.615]}}, "run_times": ["HSE06 relaxation and search for lower states of the perfect supercell, in the DFT code (144 atoms): 37 s on one H200.", "HSE06 relaxation and search for lower states, in the DFT code, 3 runs (144 atoms): 34 to 46 s each on one H100.", "HSE06 relaxations and searches for lower states under strain of the perfect supercell, in the DFT code, 2 runs (144 atoms): 54 to 107 s each on one H100.", "HSE06 relaxations and searches for lower states under strain of the perfect supercell, in the DFT code (144 atoms): 51 s on one H200.", "HSE06 relaxations and searches for lower states under strain, in the DFT code, 3 runs (144 atoms): 213 to 340 s each on one H100.", "DD-r²SCAN relaxation and search for lower states of the perfect supercell, in the DFT code (144 atoms): 49 s on one H200.", "DD-r²SCAN relaxation and search for lower states, in the DFT code, 3 runs (144 atoms): 46 to 89 s each on one H100.", "r²SCAN relaxation and search for lower states of the perfect supercell, in the DFT code (144 atoms): 147 s on 8 vCPUs (AMD EPYC).", "r²SCAN relaxation and search for lower states, in the DFT code, 3 runs (144 atoms): 353 to 375 s each on 8 vCPUs (AMD EPYC 9755)."]}